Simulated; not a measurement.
{"formula": "Ag3PS3", "space_group": "P2_1/c", "property": "Bader charges", "method": {"name": "r²SCAN, with Bader's analysis of the density", "program": "our DFT code", "known_error": "In our tests on over 100 crystals, our DFT code's and VASP's mean charges of an element differed by 0.01 e in the median, and by about 0.3 e at most, in perchlorates, where our DFT code's match a calculation with all the electrons."}, "notes": ["Sites are numbered by element in the order of the structure's list, and are given only where an element's atoms differ by 0.05 e or more.", "A Bader charge is not an oxidation state: in a salt it's usually smaller, and in an alloy it also counts how the atoms share the space.", "Our own script averages the atoms' charges, and gives any maximum of the density on a bond between two like atoms of a non-metal or metalloid to those atoms.", "The remaining notes are on the crystal's structure and ground state.", "r²SCAN puts Cu's and Ag's filled d levels too high, so such a compound's gap is typically 0.6 to 1.1 eV too narrow, and can close."], "caution": "The crystal's structure or ground state is in some doubt; see the notes after the results.", "structure": {"cell": {"a": 6.429, "b": 16.624, "c": 6.178, "beta": 116.25}, "sites": [["Ag", "4e", 0.0755, 0.2464, 0.2943], ["Ag", "4e", 0.158, 0.0965, 0.6142], ["Ag", "4e", 0.3475, 0.6895, 0.1157], ["P", "4e", 0.2113, 0.5754, 0.5701], ["S", "4e", 0.1131, 0.1374, 0.0475], ["S", "4e", 0.235, 0.5609, 0.2397], ["S", "4e", 0.4566, 0.6672, 0.7606]], "relaxed_in": "r²SCAN", "starting_structure": "a guess, made by putting other elements into another crystal's structure, and relaxing or resizing it with learned potentials"}, "values": {"mean_charges_e": {"Ag": 0.39, "P": 0.89, "S": -0.69}, "charges_of_unlike_sites_e": {"Ag1": 0.34, "Ag2": 0.44, "Ag3": 0.4, "S1": -0.65, "S2": -0.7, "S3": -0.72}, "mean_basin_volumes_Å3": {"Ag": 19.6, "P": 18.9, "S": 23.3}}, "ground_state": {"method": "r²SCAN", "program": "our DFT code", "energy_above_hull_meV_per_atom": 59, "magnetic_order": "none"}, "notes_on_the_results": {"notes": ["The remaining notes are on the crystal's structure and ground state.", "Another structure of this formula, one built by analogy with a form of Ag₃AsS₃, in space group C2/c, lies 28 meV per atom below the crystal."]}, "run_times": {"this_property": ["Our DFT code, r²SCAN single point with Bader charges (28 atoms, 72 k-points): 37 s on 16 vCPUs (Intel Xeon)."]}}